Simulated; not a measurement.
{"material": "P-4m2 HgCdTe₂(100) [zincblende (110)] on F-43m LiZnP(110)", "family": "junctions of semiconductors and insulators", "design": {"substrate": "LiZnP", "film": "HgCdTe2", "fit": 1}, "method": "One abrupt interface between two stoichiometric slabs in vacuum, at 0 K, with the film strained to the substrate. Indices are on the axes of each space group's standard setting. Each crystal was relaxed beforehand in r²SCAN+rVV10 in VASP. The learned potential PET-MAD ranked its faces and endings, and with D3 chose the arrangement, and but for magnetic metals and some other magnets set the film's thinning and inner displacements and each slab's far face, which DFT holds as they are. r²SCAN+rVV10 in our DFT code (PAW, 480 eV, dipole correction) relaxed up to 6 Å on each side of the interface, and the same atoms of each slab alone, for up to three pairs of endings. The values are those of the pair with the highest work of separation less the cost of its two cuts, which is the potential's less what the bare slabs gain in DFT. Band edges are those of the unstrained bulk crystals in HSE06, plus any spin–orbit shift from r²SCAN in VASP, lined up by the atoms' potentials in each slab's middle, and followed to the interface along any field there.", "check_against_measurements": {"summary": "The valence offsets were compared with published measurements on 103 pairs, whatever face was measured, and the conduction offsets on 40, many of them derived from measured gaps. They were 0.91 and 0.93 eV off (root mean square). Half of the valence offsets were within 0.38 eV, but 19 missed by over 1 eV, and the worst by 3.9 eV. Sorted afterwards, those with a face that is said to be made neutral by a partly filled plane, or with a warning of a field, did no better than predicting no change, and those with a gap of over 6 eV were about 1.2 eV off. The work and the dipole are unchecked. About a fifth of the library was added after this comparison: most of its magnets, ordered alloys and semimetals, every crystal of over 24 atoms, and those with Pr, Nd or a noble gas.", "properties": {"valence offset": {"bar": "missed, with a mean error in a change of 0.92 eV, against a bar of 0.35 and 1.76 for predicting no change", "least_change_taken_as_resolved": "0.95 eV"}, "conduction offset": {"bar": "missed, with a mean error in a change of 0.70 eV, against a bar of 0.35 and 1.42 for predicting no change", "least_change_taken_as_resolved": "0.95 eV"}}}, "known_limit": "Our DFT code often warns that a k-mesh, which is shifted off Γ, lacks the crystal's symmetry. For 107 bulk crystals with that warning, the HSE06 gaps were within 0.1 eV of VASP's. Its effect on the slabs is untested.", "warnings": ["Spin–orbit coupling may close or invert HgCdTe₂'s gap, which these edges don't allow for, so they may be out by a few tenths of an eV.", "Under this face, HgCdTe₂'s ordered cell has planes with unlike shares of Hg and Cd, where a random alloy's are alike. So its bare levels and the values belong to this ordering and ending, and needn't be the alloy's.", "HgCdTe₂ is a small ordered cell, which stands for a crystal whose mixed atoms are usually disordered. Its gap and band edges may differ from a random one's by a few tenths of an eV.", "Nothing tests how far the two crystals would react in time, or whether this interface could be grown. Other faces, endings or oxygen contents can give very different values."], "caution": "Some of these results are doubtful; see the notes after them.", "substrate": {"formula": "LiZnP", "space_group": "F-43m", "lattice_lengths_A": [5.689, 5.689, 5.689], "face": "(110)", "cells_in_the_ending": 1, "outer_planes_before_relaxing": "LiZnP, LiZnP at 2.0 Å", "on_the_relaxed_bare_face": "each element's outermost atom lies at a depth of 0.0 Å for Li, 0.2 Å for P and 0.7 Å for Zn", "hse06_gap_eV": 1.85, "r2scan_rvv10_gap_without_spin_orbit_coupling_eV": 1.52, "spin_orbit_coupling_included": true, "bare_ionisation_energy_eV": 4.46, "bare_electron_affinity_eV": 2.61}, "film": {"formula": "HgCdTe2", "space_group": "P-4m2", "lattice_lengths_A": [4.609, 4.609, 6.555], "face": "(100)", "cells_in_the_ending": 1, "outer_planes_before_relaxing": "HgTe, CdTe at 2.3 Å", "on_the_relaxed_bare_face": "each element's outermost atom lies at a depth of 0.0 Å for Te, 0.8 Å for Hg and 2.4 Å for Cd", "note": "The lattice lengths are the unstrained crystal's, and the bare levels the strained film's.", "hse06_gap_eV": 0.43, "r2scan_rvv10_gap_without_spin_orbit_coupling_eV": 0.29, "spin_orbit_coupling_included": true, "bare_ionisation_energy_eV": 5.22, "bare_electron_affinity_eV": 4.78}, "fit": "3 cells of HgCdTe₂(100) on 4 of LiZnP(110), with [011] along [1-10], in 91.6 Å² and 192 atoms; the film is strained by +0.8% and +0.2% in the plane and −0.3% along its normal", "values": {"valence_offset_eV": -0.13, "conduction_offset_eV": -1.55, "work_of_separation_J_per_m2": 0.43, "shortest_distance_across_A": 2.53, "interface_dipole_eV": 0.63, "alignment": "between types I and II, as the two valence edges are nearly level"}, "standard_errors": {"valence_offset_eV": 0.2, "conduction_offset_eV": 0.2, "interface_dipole_eV": 0.2}, "definitions": {"valence_offset_eV": "The film's valence edge less the substrate's.", "conduction_offset_eV": "The film's conduction edge less the substrate's.", "work_of_separation_J_per_m2": "The energy to part the interface into two relaxed slabs, with the film still strained.", "shortest_distance_across_A": "The shortest distance between an atom of the substrate and one of the film.", "interface_dipole_eV": "How far joining raises the film's levels against the substrate's, from where a common vacuum level puts them.", "standard_errors": "Rough allowances for tied endings, a field in a slab, charge in r²SCAN's bands or a semimetal's gap on the k-mesh. They aren't statistical, and leave out the method's own error."}, "search": ["the learned potential PET-MAD, with D3's dispersion, relaxed 32 placings of 2 pairs of endings, and has a work of separation of 0.52 J/m² for this one", "LiZnP ends, before relaxing and in one cell of its face, in LiZnP, LiZnP at 2.0 Å", "HgCdTe₂ ends, before relaxing and in one cell of its face, in HgTe, CdTe at 2.3 Å", "HgCdTe₂'s indices are on its ordered cell's axes, and its (100) is the (110) face of its parent zincblende"], "other_endings": ["in the same DFT with HgCdTe₂ ending in CdTe, HgTe at 2.3 Å, which ranks 0.11 J/m² behind: valence offset −0.19 eV, conduction offset −1.61 eV, dipole +0.46 eV and work of separation 0.32 J/m², with a bare ionisation energy of 5.11 eV for HgCdTe₂ and Te–P nearest across (its joined cell's furthest atom, of Cd, moved 0.81 Å; less sure, for charge in r²SCAN's own bands)"], "bonding": "shortest distance across 2.53 Å (Te–P, the film's atom first); contacts within 1.17 times their covalent radii and 0.7 Å of both atoms' shortest: Te–P 1.1 per nm² at 2.53 Å, Hg–P 2.2 per nm² at 2.54–2.57 Å, Hg–Zn 1.1 per nm² at 2.56 Å, Te–Li 4.4 per nm² at 2.67–3.04 Å, Hg–Li 3.3 per nm² at 2.67–2.92 Å, Te–Zn 2.2 per nm² at 2.74–2.83 Å", "structure": {"cell_A": [[8.046, 0.0, 0.0], [0.0, 11.379, 0.0], [0.0, 0.0, 57.6]], "symbols": "Li Zn P Li Zn P Li Zn P Li Zn P Li Zn P Li Zn P Li Zn P Li Zn P Li Zn P Li Zn P Li Zn P Li Zn P Li Zn P Li Zn P Li Zn P Li Zn P Li Zn P Li Zn P Li Zn P Li Zn P Li Zn P Li Zn P Li Zn P Li Zn P Li Zn P Li Zn P Li Zn P Li Zn P Li Zn P Li Zn P Li Zn P Li Zn P Li Zn P Li Zn P Li Zn P Li Zn P Li Zn P Li Zn P Li Zn P Li Zn P Li Zn P Li Zn P Li Zn P Li Zn P Cd Te Hg Te Cd Te Hg Te Cd Te Hg Te Cd Te Hg Te Cd Te Hg Te Cd Te Hg Te Cd Te Hg Te Cd Te Hg Te Cd Te Hg Te Cd Te Hg Te Cd Te Hg Te Cd Te Hg Te Cd Te Hg Te Cd Te Hg Te Cd Te Hg Te", "substrate_atoms": 132, "positions_from_the_learned_potential_A": [[0.0, 11.31, 7.07], [0.0, 2.5, 7.7], [2.01, 1.41, 7.26], [2.01, 2.89, 9.36], [2.01, 0.05, 9.26], [0.0, 4.3, 9.26], [0.0, 11.37, 11.3], [0.0, 2.83, 11.31], [2.01, 1.42, 11.31], [2.01, 2.84, 13.3], [2.01, 0.0, 13.3], [0.0, 4.27, 13.3], [0.0, 0.0, 15.31], [0.0, 2.84, 15.31], [2.01, 1.42, 15.31], [2.01, 2.84, 17.33], [2.01, 0.0, 17.33], [0.0, 4.27, 17.33], [0.0, 0.0, 19.34], [0.0, 2.84, 19.34], [2.01, 1.42, 19.34], [2.01, 2.84, 21.35], [2.01, 0.0, 21.35], [0.0, 4.27, 21.35], [0.01, 11.37, 23.37], [8.04, 2.83, 23.34], [2.01, 1.43, 23.36], [2.0, 2.91, 25.32], [1.98, 0.03, 25.39], [8.02, 4.26, 25.34], [0.06, 11.16, 27.7], [7.99, 2.8, 27.3], [1.98, 1.53, 27.34], [0.0, 5.63, 7.07], [0.0, 8.19, 7.7], [2.01, 7.1, 7.26], [2.01, 8.58, 9.36], [2.01, 5.74, 9.26], [0.0, 9.99, 9.26], [0.0, 5.68, 11.3], [0.0, 8.52, 11.31], [2.01, 7.11, 11.31], [2.01, 8.53, 13.3], [2.01, 5.69, 13.3], [0.0, 9.96, 13.3], [0.0, 5.69, 15.31], [0.0, 8.53, 15.31], [2.01, 7.11, 15.31], [2.01, 8.53, 17.33], [2.01, 5.69, 17.33], [0.0, 9.96, 17.33], [0.0, 5.69, 19.34], [0.0, 8.53, 19.34], [2.01, 7.11, 19.34], [2.01, 8.53, 21.35], [2.01, 5.69, 21.35], [0.0, 9.96, 21.35], [8.03, 5.69, 23.35], [8.05, 8.54, 23.37], [2.0, 7.1, 23.3], [1.96, 8.51, 25.29], [2.02, 5.67, 25.28], [0.01, 10.0, 25.41], [0.08, 5.63, 27.44], [0.15, 8.41, 27.33], [2.06, 6.98, 27.19], [4.02, 11.31, 7.07], [4.02, 2.5, 7.7], [6.04, 1.41, 7.26], [6.04, 2.89, 9.36], [6.04, 0.05, 9.26], [4.02, 4.3, 9.26], [4.02, 11.37, 11.3], [4.02, 2.83, 11.31], [6.04, 1.42, 11.31], [6.03, 2.84, 13.3], [6.03, 0.0, 13.3], [4.02, 4.27, 13.3], [4.02, 0.0, 15.31], [4.02, 2.84, 15.31], [6.03, 1.42, 15.31], [6.03, 2.84, 17.33], [6.03, 0.0, 17.33], [4.02, 4.27, 17.33], [4.02, 0.0, 19.34], [4.02, 2.84, 19.34], [6.03, 1.42, 19.34], [6.03, 2.84, 21.35], [6.03, 0.0, 21.35], [4.02, 4.27, 21.35], [4.02, 0.0, 23.34], [4.03, 2.83, 23.35], [6.03, 1.4, 23.34], [6.02, 2.9, 25.24], [6.03, 0.01, 25.38], [4.04, 4.27, 25.36], [3.81, 11.25, 27.46], [4.0, 2.82, 27.35], [5.98, 1.48, 27.29], [4.02, 5.63, 7.07], [4.02, 8.19, 7.7], [6.04, 7.1, 7.26], [6.04, 8.58, 9.36], [6.04, 5.74, 9.26], [4.02, 9.99, 9.26], [4.02, 5.68, 11.3], [4.02, 8.52, 11.31], [6.04, 7.11, 11.31], [6.03, 8.53, 13.3], [6.03, 5.69, 13.3], [4.02, 9.96, 13.3], [4.02, 5.69, 15.31], [4.02, 8.53, 15.31], [6.03, 7.11, 15.31], [6.03, 8.53, 17.33], [6.03, 5.69, 17.33], [4.02, 9.96, 17.33], [4.02, 5.69, 19.34], [4.02, 8.53, 19.34], [6.03, 7.11, 19.34], [6.03, 8.53, 21.35], [6.03, 5.69, 21.35], [4.02, 9.96, 21.35], [4.04, 5.69, 23.35], [4.01, 8.52, 23.35], [6.03, 7.12, 23.38], [6.09, 8.62, 25.35], [6.03, 5.7, 25.42], [4.01, 9.98, 25.34], [3.96, 5.58, 27.54], [4.0, 8.22, 26.94], [6.1, 7.21, 27.37], [5.0, 0.13, 49.71], [2.59, 1.27, 50.53], [1.42, 0.45, 48.12], [6.75, 1.38, 47.96], [5.35, 0.39, 45.71], [2.69, 1.35, 45.71], [1.35, 0.36, 43.42], [6.71, 1.32, 43.41], [5.35, 0.39, 41.12], [2.69, 1.35, 41.12], [1.35, 0.36, 38.82], [6.71, 1.32, 38.82], [5.35, 0.39, 36.52], [2.69, 1.35, 36.53], [1.35, 0.36, 34.23], [6.71, 1.32, 34.22], [5.32, 0.56, 31.9], [2.68, 1.54, 32.11], [1.9, 0.59, 29.69], [5.8, 11.18, 29.21], [7.68, 7.72, 49.71], [5.27, 8.85, 50.53], [4.1, 8.04, 48.12], [1.39, 8.96, 47.96], [8.03, 7.98, 45.71], [5.37, 8.94, 45.71], [4.03, 7.95, 43.42], [1.34, 8.9, 43.41], [8.03, 7.98, 41.12], [5.37, 8.94, 41.12], [4.03, 7.95, 38.82], [1.34, 8.9, 38.82], [8.03, 7.98, 36.52], [5.37, 8.94, 36.53], [4.03, 7.95, 34.23], [1.34, 8.9, 34.22], [0.03, 8.3, 31.83], [5.28, 8.8, 31.79], [5.2, 6.89, 29.79], [1.41, 9.24, 29.59], [2.32, 3.92, 49.71], [7.95, 5.06, 50.53], [6.79, 4.25, 48.12], [4.07, 5.17, 47.96], [2.67, 4.18, 45.71], [0.01, 5.14, 45.71], [6.71, 4.16, 43.42], [4.03, 5.11, 43.41], [2.67, 4.18, 41.12], [0.01, 5.14, 41.12], [6.71, 4.16, 38.82], [4.03, 5.11, 38.82], [2.67, 4.18, 36.52], [0.01, 5.14, 36.53], [6.71, 4.16, 34.23], [4.03, 5.11, 34.22], [2.64, 4.41, 31.9], [0.04, 5.38, 32.0], [7.77, 4.02, 29.52], [4.45, 4.15, 29.77]], "relaxed_positions_A": [[0.0, 11.31, 7.07], [0.0, 2.5, 7.7], [2.01, 1.41, 7.26], [2.01, 2.89, 9.36], [2.01, 0.05, 9.26], [0.0, 4.3, 9.26], [0.0, 11.37, 11.3], [0.0, 2.83, 11.31], [2.01, 1.42, 11.31], [2.01, 2.84, 13.3], [2.01, 0.0, 13.3], [0.0, 4.27, 13.3], [0.0, 0.0, 15.31], [0.0, 2.84, 15.31], [2.01, 1.42, 15.31], [2.01, 2.84, 17.33], [2.01, 0.0, 17.33], [0.0, 4.27, 17.33], [0.0, 0.0, 19.34], [0.0, 2.84, 19.34], [2.01, 1.42, 19.34], [2.01, 2.84, 21.35], [2.01, 0.0, 21.35], [0.0, 4.27, 21.35], [0.01, 11.36, 23.38], [8.04, 2.83, 23.35], [2.01, 1.43, 23.37], [2.01, 2.9, 25.34], [1.99, 0.03, 25.41], [8.03, 4.26, 25.35], [0.09, 11.16, 27.68], [8.01, 2.79, 27.29], [1.99, 1.52, 27.38], [0.0, 5.63, 7.07], [0.0, 8.19, 7.7], [2.01, 7.1, 7.26], [2.01, 8.58, 9.36], [2.01, 5.74, 9.26], [0.0, 9.99, 9.26], [0.0, 5.68, 11.3], [0.0, 8.52, 11.31], [2.01, 7.11, 11.31], [2.01, 8.53, 13.3], [2.01, 5.69, 13.3], [0.0, 9.96, 13.3], [0.0, 5.69, 15.31], [0.0, 8.53, 15.31], [2.01, 7.11, 15.31], [2.01, 8.53, 17.33], [2.01, 5.69, 17.33], [0.0, 9.96, 17.33], [0.0, 5.69, 19.34], [0.0, 8.53, 19.34], [2.01, 7.11, 19.34], [2.01, 8.53, 21.35], [2.01, 5.69, 21.35], [0.0, 9.96, 21.35], [8.04, 5.69, 23.36], [8.05, 8.54, 23.37], [2.01, 7.11, 23.31], [1.97, 8.5, 25.31], [2.03, 5.68, 25.31], [0.02, 10.0, 25.43], [0.09, 5.63, 27.43], [0.16, 8.4, 27.33], [2.07, 6.99, 27.24], [4.02, 11.31, 7.07], [4.02, 2.5, 7.7], [6.04, 1.41, 7.26], [6.04, 2.89, 9.36], [6.04, 0.05, 9.26], [4.02, 4.3, 9.26], [4.02, 11.37, 11.3], [4.02, 2.83, 11.31], [6.04, 1.42, 11.31], [6.03, 2.84, 13.3], [6.03, 0.0, 13.3], [4.02, 4.27, 13.3], [4.02, 0.0, 15.31], [4.02, 2.84, 15.31], [6.03, 1.42, 15.31], [6.03, 2.84, 17.33], [6.03, 0.0, 17.33], [4.02, 4.27, 17.33], [4.02, 0.0, 19.34], [4.02, 2.84, 19.34], [6.03, 1.42, 19.34], [6.03, 2.84, 21.35], [6.03, 0.0, 21.35], [4.02, 4.27, 21.35], [4.02, -0.01, 23.36], [4.03, 2.83, 23.36], [6.04, 1.4, 23.35], [6.03, 2.88, 25.26], [6.04, 0.01, 25.4], [4.04, 4.26, 25.37], [3.84, 11.26, 27.48], [4.0, 2.82, 27.35], [5.99, 1.49, 27.32], [4.02, 5.63, 7.07], [4.02, 8.19, 7.7], [6.04, 7.1, 7.26], [6.04, 8.58, 9.36], [6.04, 5.74, 9.26], [4.02, 9.99, 9.26], [4.02, 5.68, 11.3], [4.02, 8.52, 11.31], [6.04, 7.11, 11.31], [6.03, 8.53, 13.3], [6.03, 5.69, 13.3], [4.02, 9.96, 13.3], [4.02, 5.69, 15.31], [4.02, 8.53, 15.31], [6.03, 7.11, 15.31], [6.03, 8.53, 17.33], [6.03, 5.69, 17.33], [4.02, 9.96, 17.33], [4.02, 5.69, 19.34], [4.02, 8.53, 19.34], [6.03, 7.11, 19.34], [6.03, 8.53, 21.35], [6.03, 5.69, 21.35], [4.02, 9.96, 21.35], [4.03, 5.68, 23.36], [4.02, 8.52, 23.35], [6.04, 7.12, 23.39], [6.1, 8.61, 25.37], [6.03, 5.68, 25.43], [4.01, 9.98, 25.37], [3.96, 5.56, 27.54], [4.01, 8.21, 26.96], [6.11, 7.2, 27.4], [4.98, 0.12, 49.72], [2.57, 1.26, 50.54], [1.41, 0.45, 48.13], [6.74, 1.37, 47.97], [5.34, 0.38, 45.72], [2.68, 1.34, 45.72], [1.33, 0.36, 43.43], [6.69, 1.31, 43.42], [5.34, 0.38, 41.12], [2.68, 1.34, 41.13], [1.33, 0.36, 38.83], [6.69, 1.31, 38.83], [5.34, 0.38, 36.53], [2.68, 1.34, 36.53], [1.33, 0.36, 34.24], [6.69, 1.31, 34.23], [5.26, 0.59, 31.9], [2.63, 1.6, 32.15], [1.86, 0.58, 29.74], [5.85, 11.24, 29.24], [7.66, 7.71, 49.72], [5.25, 8.85, 50.54], [4.09, 8.03, 48.13], [1.37, 8.96, 47.97], [8.02, 7.97, 45.72], [5.36, 8.93, 45.72], [4.01, 7.94, 43.43], [1.33, 8.89, 43.42], [8.02, 7.97, 41.12], [5.36, 8.93, 41.13], [4.01, 7.94, 38.83], [1.33, 8.89, 38.83], [8.02, 7.97, 36.53], [5.36, 8.93, 36.53], [4.01, 7.94, 34.24], [1.33, 8.89, 34.23], [-0.04, 8.33, 31.85], [5.22, 8.84, 31.81], [5.25, 6.89, 29.8], [1.39, 9.23, 29.64], [2.3, 3.92, 49.72], [7.94, 5.05, 50.54], [6.77, 4.24, 48.13], [4.05, 5.16, 47.97], [2.65, 4.18, 45.72], [-0.01, 5.14, 45.72], [6.69, 4.15, 43.43], [4.01, 5.1, 43.42], [2.65, 4.18, 41.12], [-0.01, 5.14, 41.13], [6.69, 4.15, 38.83], [4.01, 5.1, 38.83], [2.65, 4.18, 36.53], [-0.01, 5.14, 36.53], [6.69, 4.15, 34.24], [4.01, 5.1, 34.23], [2.58, 4.48, 31.87], [-0.02, 5.41, 32.04], [7.79, 4.01, 29.53], [4.44, 4.14, 29.81]], "largest_force_eV_per_A": 0.017}, "notes_on_the_results": {"warnings": ["In r²SCAN's narrower gaps the two crystals' bands overlap, so charge that passes between them may make the offsets too small.", "The joined cell has rearranged, moving an atom of Te in HgCdTe₂ by 1.7 Å, and another search could end elsewhere.", "The crystals have begun to react or mix, and the values include that. These atoms have lost at least half of their shortest bonds to their own crystal, and are bonded to the other: 1 Te of HgCdTe₂ (from Hg to P)."]}, "run_times": ["structure search with the learned potential PET-MAD and D3 (192 atoms): 323 s on 16 vCPUs (AMD EPYC).", "r²SCAN+rVV10 potentials and edges of a bulk crystal in our DFT code, 2 runs (3 to 4 atoms): 4 to 5 s each on 16 vCPUs (AMD EPYC).", "HSE06 band edges of a bulk crystal in our DFT code, 2 runs (3 to 4 atoms): 6 to 8 s each on 16 vCPUs (AMD EPYC).", "r²SCAN+rVV10 relaxation of a slab in our DFT code, 5 runs (60 to 192 atoms): 57 to 895 s each on 16 vCPUs (Intel Xeon).", "r²SCAN+rVV10 single point of a slab in our DFT code, 5 runs (60 to 192 atoms): 30 to 526 s each on 16 vCPUs (AMD EPYC, Intel Xeon)."]}